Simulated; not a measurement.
{"series": "Ideal strengths of rutile-type GeO2", "what_changes": "the load", "about": "These values are gathered from the members' own records, and the series may have further members that aren't given here. A pair of members is compared in the methods that have both. The methods disagree on it if two put it in opposite orders, each by more than any stated margin, and it's otherwise too close to tell if one is within that margin. Signs are counted likewise. A percentage is null where the mean size is within the margin. Agreement between methods doesn't show that they're right.", "quantities": [{"quantity": "the peak stress, in GPa", "methods_and_checks": [{"for": ["tension along [0 0 1]", "tension along [1 0 0]", "tension along [1 1 0]"], "about": "The ideal strength is the first peak of the true stress against the engineering strain, along a path that keeps the cell's periodicity and the symmetry that the load leaves. It is an upper bound for a crystal with no defects, and real ones usually fail far below it. Each functional followed its own path in VASP 6.6.1 (a patched build), but any value of HSE06's is an estimate from a single point. On the cases calculated so far, the main method missed its check against published measurements, most of them taken from abstracts or at second hand: the limit in tension should be at least the strength of the best whiskers, nanowires and sheets, and was 2.4 times that at the median of 31 axes. But it was over 10% below in 5, mostly fcc metals along [1 1 0], whose measurements are themselves doubtful. Over all, the order was right in 84% of the pairs whose measurements differ by over 30%."}, {"for": ["shear on (0 0 1) along [0 1 0]", "shear on (0 1 0) along [0 0 1]", "shear on (1 1 0) along [0 0 1]"], "about": "The ideal strength is the first peak of the true stress against the engineering strain, along a path that keeps the cell's periodicity and the symmetry that the load leaves. It is an upper bound for a crystal with no defects, and real ones usually fail far below it. Each functional followed its own path in VASP 6.6.1 (a patched build), but any value of HSE06's is an estimate from a single point. On the cases calculated so far, the main method missed its check against published measurements, most of them taken from abstracts or at second hand: a crystal's lowest limit in shear differed from the stress at an indenter's first pop-in by 38% (1.9 GPa) at the median of 22 crystals, and was the higher in 12, and the order was right in 83% of the pairs whose measurements differ by over 30%."}], "members": [{"member": "tension along [0 0 1]", "note": "In r²SCAN the path becomes unstable at about 15.5% strain and 39.1 GPa, which is 91% of its highest stress, by a soft phonon at q = (0.5, 0.5, 0.5). Beyond that the crystal would leave this path. It may fail there, or turn into a less symmetric form that carries more, which wasn't followed.", "r2SCAN": 42.8, "PBEsol": 39.1, "RPBE": 31.5, "HSE06": 42.8}, {"member": "tension along [1 0 0]", "note": "In r²SCAN the path becomes unstable at about 12.9% strain and 22.8 GPa, which is 84% of its highest stress, by a soft phonon at q = (0, 0, 0.5). Beyond that the crystal would leave this path. It may fail there, or turn into a less symmetric form that carries more, which wasn't followed.", "r2SCAN": 27.2, "PBEsol": 24.6, "RPBE": 16.3, "HSE06": 26.6}, {"member": "tension along [1 1 0]", "note": "In r²SCAN the path becomes unstable at about 5.7% strain and 19.2 GPa, which is 69% of its highest stress, by a soft phonon at q = (0, 0, 0.5). Beyond that the crystal would leave this path. It may fail there, or turn into a less symmetric form that carries more, which wasn't followed.", "r2SCAN": 27.8, "PBEsol": 25.2, "RPBE": 16.7, "HSE06": 27.1}, {"member": "shear on (0 0 1) along [0 1 0]", "note": "In r²SCAN the path becomes unstable at about 26.3% strain and 31.5 GPa, which is 91% of its highest stress, by a soft phonon at Γ. Beyond that the crystal would leave this path. It may fail there, or turn into a less symmetric form that carries more, which wasn't followed.", "r2SCAN": 34.5, "PBEsol": 31.9, "RPBE": 25.0, "HSE06": 34.4}, {"member": "shear on (0 1 0) along [0 0 1]", "note": "In r²SCAN the path becomes unstable at about 25.4% strain and 27.7 GPa, which is 94% of its highest stress, by a soft phonon at Γ. Beyond that the crystal would leave this path. It may fail there, or turn into a less symmetric form that carries more, which wasn't followed.", "r2SCAN": 29.4, "PBEsol": 26.1, "RPBE": 20.3, "HSE06": 29.3}, {"member": "shear on (1 1 0) along [0 0 1]", "note": "In r²SCAN the path becomes unstable at about 19.0% strain and 25.5 GPa, which is 89% of its highest stress, by a soft phonon at q = (0.5, 0.5, 0). Beyond that the crystal would leave this path. It may fail there, or turn into a less symmetric form that carries more, which wasn't followed.", "r2SCAN": 28.7, "PBEsol": 25.7, "RPBE": 19.9, "HSE06": 28.3}], "agreement": {"margin": 0.2, "all methods": {"on_each_member's_sign": {"agree": 6, "disagree": 0}, "on_each_pair's_order": {"agree": 15, "disagree": 0}}, "PBEsol against r2SCAN": {"on_each_member's_sign": {"agree": 6, "disagree": 0}, "on_each_pair's_order": {"agree": 15, "disagree": 0}, "mean_difference": -2.97, "mean_absolute_difference_as_percent_of_the_mean_size": 9.3, "mean_absolute_difference_in_changes_between_members_as_percent_of_their_mean_size": 8.1}, "RPBE against r2SCAN": {"on_each_member's_sign": {"agree": 6, "disagree": 0}, "on_each_pair's_order": {"agree": 15, "disagree": 0}, "mean_difference": -10.1, "mean_absolute_difference_as_percent_of_the_mean_size": 31.9, "mean_absolute_difference_in_changes_between_members_as_percent_of_their_mean_size": 20.1}, "HSE06 against r2SCAN": {"on_each_member's_sign": {"agree": 6, "disagree": 0}, "on_each_pair's_order": {"agree": 15, "disagree": 0}, "mean_difference": -0.317, "mean_absolute_difference_as_percent_of_the_mean_size": 1.0, "mean_absolute_difference_in_changes_between_members_as_percent_of_their_mean_size": 5.4}}}, {"quantity": "the strain at the peak, in per cent", "methods_and_checks": [{"for": ["tension along [0 0 1]", "tension along [1 0 0]", "tension along [1 1 0]"], "about": "The ideal strength is the first peak of the true stress against the engineering strain, along a path that keeps the cell's periodicity and the symmetry that the load leaves. It is an upper bound for a crystal with no defects, and real ones usually fail far below it. Each functional followed its own path in VASP 6.6.1 (a patched build), but any value of HSE06's is an estimate from a single point. On the cases calculated so far, the main method missed its check against published measurements, most of them taken from abstracts or at second hand: the limit in tension should be at least the strength of the best whiskers, nanowires and sheets, and was 2.4 times that at the median of 31 axes. But it was over 10% below in 5, mostly fcc metals along [1 1 0], whose measurements are themselves doubtful. Over all, the order was right in 84% of the pairs whose measurements differ by over 30%."}, {"for": ["shear on (0 0 1) along [0 1 0]", "shear on (0 1 0) along [0 0 1]", "shear on (1 1 0) along [0 0 1]"], "about": "The ideal strength is the first peak of the true stress against the engineering strain, along a path that keeps the cell's periodicity and the symmetry that the load leaves. It is an upper bound for a crystal with no defects, and real ones usually fail far below it. Each functional followed its own path in VASP 6.6.1 (a patched build), but any value of HSE06's is an estimate from a single point. On the cases calculated so far, the main method missed its check against published measurements, most of them taken from abstracts or at second hand: a crystal's lowest limit in shear differed from the stress at an indenter's first pop-in by 38% (1.9 GPa) at the median of 22 crystals, and was the higher in 12, and the order was right in 83% of the pairs whose measurements differ by over 30%."}], "members": [{"member": "tension along [0 0 1]", "note": "In r²SCAN the path becomes unstable at about 15.5% strain and 39.1 GPa, which is 91% of its highest stress, by a soft phonon at q = (0.5, 0.5, 0.5). Beyond that the crystal would leave this path. It may fail there, or turn into a less symmetric form that carries more, which wasn't followed.", "r2SCAN": 25.0, "PBEsol": 25.0, "RPBE": 22.5}, {"member": "tension along [1 0 0]", "note": "In r²SCAN the path becomes unstable at about 12.9% strain and 22.8 GPa, which is 84% of its highest stress, by a soft phonon at q = (0, 0, 0.5). Beyond that the crystal would leave this path. It may fail there, or turn into a less symmetric form that carries more, which wasn't followed.", "r2SCAN": 22.5, "PBEsol": 22.5, "RPBE": 17.5}, {"member": "tension along [1 1 0]", "note": "In r²SCAN the path becomes unstable at about 5.7% strain and 19.2 GPa, which is 69% of its highest stress, by a soft phonon at q = (0, 0, 0.5). Beyond that the crystal would leave this path. It may fail there, or turn into a less symmetric form that carries more, which wasn't followed.", "r2SCAN": 13.8, "PBEsol": 15.0, "RPBE": 12.5}, {"member": "shear on (0 0 1) along [0 1 0]", "note": "In r²SCAN the path becomes unstable at about 26.3% strain and 31.5 GPa, which is 91% of its highest stress, by a soft phonon at Γ. Beyond that the crystal would leave this path. It may fail there, or turn into a less symmetric form that carries more, which wasn't followed.", "r2SCAN": 35.0, "PBEsol": 35.0, "RPBE": 31.5}, {"member": "shear on (0 1 0) along [0 0 1]", "note": "In r²SCAN the path becomes unstable at about 25.4% strain and 27.7 GPa, which is 94% of its highest stress, by a soft phonon at Γ. Beyond that the crystal would leave this path. It may fail there, or turn into a less symmetric form that carries more, which wasn't followed.", "r2SCAN": 35.0, "PBEsol": 35.0, "RPBE": 28.0}, {"member": "shear on (1 1 0) along [0 0 1]", "note": "In r²SCAN the path becomes unstable at about 19.0% strain and 25.5 GPa, which is 89% of its highest stress, by a soft phonon at q = (0.5, 0.5, 0). Beyond that the crystal would leave this path. It may fail there, or turn into a less symmetric form that carries more, which wasn't followed.", "r2SCAN": 24.5, "PBEsol": 24.5, "RPBE": 22.9}], "agreement": {"margin": 2.0, "all methods": {"on_each_member's_sign": {"agree": 6, "disagree": 0}, "on_each_pair's_order": {"agree": 12, "disagree": 0, "too_close_to_tell": 3}}, "PBEsol against r2SCAN": {"on_each_member's_sign": {"agree": 6, "disagree": 0}, "on_each_pair's_order": {"agree": 12, "disagree": 0, "too_close_to_tell": 3}, "mean_difference": 0.2, "mean_absolute_difference_as_percent_of_the_mean_size": 0.8, "mean_absolute_difference_in_changes_between_members_as_percent_of_their_mean_size": 4.2}, "RPBE against r2SCAN": {"on_each_member's_sign": {"agree": 6, "disagree": 0}, "on_each_pair's_order": {"agree": 12, "disagree": 0, "too_close_to_tell": 3}, "mean_difference": -3.48, "mean_absolute_difference_as_percent_of_the_mean_size": 13.4, "mean_absolute_difference_in_changes_between_members_as_percent_of_their_mean_size": 27.6}}}]}